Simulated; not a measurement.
{"series": "Wet etching of Si(OH)₃–CH₃ by F⁻", "what_changes": "the number of explicit waters", "about": "These values are gathered from the members' own records, and the series may have further members that aren't given here. A pair of members is compared in the methods that have both. The methods disagree on it if two put it in opposite orders, each by more than any stated margin, and it's otherwise too close to tell if one is within that margin. Signs are counted likewise. A percentage is null where the mean size is within the margin. Agreement between methods doesn't show that they're right.", "quantities": [{"quantity": "the free-energy barrier at 25 °C, in kJ/mol, as the largest rise from the separate reactants, their complex or an intermediate", "methods_and_checks": ["Each cluster is a free molecule, whose name gives the bond that breaks after a dash, or as atoms 1 and 2 of its SMILES, and one step's rate isn't a film's etch rate. The functionals' values are def2-TZVPD single points by PySCF 2.15.1, in SMD water unless another continuum is named, on B3LYP-D4's structures, which a learned potential proposed, and with B3LYP-D4's vibrations. Any CCSD(T) is Psi4 1.11's DLPNO, with MP2's correction to the basis limit and ωB97M-V's solvation. The separate reactants are the cluster alone, and the etchant with its waters, each at 1 mol/L but for water, which is pure. Every method's barrier is along the path whose top is the lowest found by ωB97M-V, though it may start from a minimum beside that path, and every method's highest free energy is on that same path, which needn't be the lowest by the other methods. These calculations missed their check against measurements. ωB97M-V's barriers are 13 kJ/mol (17%) off on average for molecules in water, and order 49 of 53 clearly different pairs rightly, but its differences are about as far off as the measured ones are large. Against films' etch rates it's 27 kJ/mol (30%) off for Si, Ge and their compounds, and 44 (54%) too low for metals' oxides. It orders only 24 of 35 clear pairs of films rightly, and wrongly makes nitride faster than silica in dilute HF, and Ge slower than Si in H₂O₂.", {"for": ["no further water molecules", "1 further water molecule"], "about": "The continuum alone hydrates a small ion too weakly, so with few waters the separate reactants lie too high, by tens of kJ/mol where there are none, and the levels above them are too low. The barrier can still be much higher, with so little water to carry a proton or hydrate the group that leaves."}], "members": [{"member": "no further water molecules", "note": "Associative. Its record lists a doubt.", "ωB97M-V": 112.8, "PBE0-D3(BJ)": 116.8, "r²SCAN-D4": 109.0, "LC-ωPBE-D3(BJ)": 129.0, "CCSD(T)": 109.9, "ωB97M-V in C-PCM": 112.9}, {"member": "1 further water molecule", "note": "Associative. Its record lists a doubt.", "ωB97M-V": 134.8, "PBE0-D3(BJ)": 139.3, "r²SCAN-D4": 130.3, "LC-ωPBE-D3(BJ)": 149.8, "CCSD(T)": 133.5, "ωB97M-V in C-PCM": 135.3}, {"member": "2 further water molecules", "note": "Associative.", "ωB97M-V": 144.7, "PBE0-D3(BJ)": 145.9, "r²SCAN-D4": 139.4, "LC-ωPBE-D3(BJ)": 159.2, "CCSD(T)": 144.0, "ωB97M-V in C-PCM": 144.6}, {"member": "3 further water molecules", "note": "Associative.", "ωB97M-V": 158.2, "PBE0-D3(BJ)": 156.2, "r²SCAN-D4": 146.7, "LC-ωPBE-D3(BJ)": 173.5, "CCSD(T)": 160.3, "ωB97M-V in C-PCM": 150.0}, {"member": "4 further water molecules", "note": "Associative.", "ωB97M-V": 176.7, "PBE0-D3(BJ)": 172.1, "r²SCAN-D4": 159.5, "LC-ωPBE-D3(BJ)": 192.4, "CCSD(T)": 180.6, "ωB97M-V in C-PCM": 167.1}, {"member": "6 further water molecules", "note": "Associative.", "ωB97M-V": 172.4, "PBE0-D3(BJ)": 163.2, "r²SCAN-D4": 153.8, "LC-ωPBE-D3(BJ)": 184.9, "ωB97M-V in C-PCM": 157.7}], "agreement": {"margin": 4.0, "all methods": {"on_each_member's_sign": {"agree": 6, "disagree": 0}, "on_each_pair's_order": {"agree": 15, "disagree": 0}}, "PBE0-D3(BJ) against ωB97M-V": {"on_each_member's_sign": {"agree": 6, "disagree": 0}, "on_each_pair's_order": {"agree": 15, "disagree": 0}, "mean_difference": -1.02, "mean_absolute_difference_as_percent_of_the_mean_size": 2.8, "mean_absolute_difference_in_changes_between_members_as_percent_of_their_mean_size": 21.9}, "r²SCAN-D4 against ωB97M-V": {"on_each_member's_sign": {"agree": 6, "disagree": 0}, "on_each_pair's_order": {"agree": 15, "disagree": 0}, "mean_difference": -10.1, "mean_absolute_difference_as_percent_of_the_mean_size": 6.8, "mean_absolute_difference_in_changes_between_members_as_percent_of_their_mean_size": 26.5}, "LC-ωPBE-D3(BJ) against ωB97M-V": {"on_each_member's_sign": {"agree": 6, "disagree": 0}, "on_each_pair's_order": {"agree": 15, "disagree": 0}, "mean_difference": 14.9, "mean_absolute_difference_as_percent_of_the_mean_size": 9.9, "mean_absolute_difference_in_changes_between_members_as_percent_of_their_mean_size": 5.0}, "ωB97M-V in C-PCM against ωB97M-V": {"on_each_member's_sign": {"agree": 6, "disagree": 0}, "on_each_pair's_order": {"agree": 15, "disagree": 0}, "mean_difference": -5.33, "mean_absolute_difference_as_percent_of_the_mean_size": 3.7, "mean_absolute_difference_in_changes_between_members_as_percent_of_their_mean_size": 25.4}, "CCSD(T) against ωB97M-V": {"on_each_member's_sign": {"agree": 5, "disagree": 0}, "on_each_pair's_order": {"agree": 10, "disagree": 0}, "mean_difference": 0.22, "mean_absolute_difference_as_percent_of_the_mean_size": 1.5, "mean_absolute_difference_in_changes_between_members_as_percent_of_their_mean_size": 11.2}}}, {"quantity": "the path's highest free energy above the separate reactants at 25 °C, in kJ/mol", "methods_and_checks": ["Each cluster is a free molecule, whose name gives the bond that breaks after a dash, or as atoms 1 and 2 of its SMILES, and one step's rate isn't a film's etch rate. The functionals' values are def2-TZVPD single points by PySCF 2.15.1, in SMD water unless another continuum is named, on B3LYP-D4's structures, which a learned potential proposed, and with B3LYP-D4's vibrations. Any CCSD(T) is Psi4 1.11's DLPNO, with MP2's correction to the basis limit and ωB97M-V's solvation. The separate reactants are the cluster alone, and the etchant with its waters, each at 1 mol/L but for water, which is pure. Every method's barrier is along the path whose top is the lowest found by ωB97M-V, though it may start from a minimum beside that path, and every method's highest free energy is on that same path, which needn't be the lowest by the other methods. These calculations missed their check against measurements. ωB97M-V's barriers are 13 kJ/mol (17%) off on average for molecules in water, and order 49 of 53 clearly different pairs rightly, but its differences are about as far off as the measured ones are large. Against films' etch rates it's 27 kJ/mol (30%) off for Si, Ge and their compounds, and 44 (54%) too low for metals' oxides. It orders only 24 of 35 clear pairs of films rightly, and wrongly makes nitride faster than silica in dilute HF, and Ge slower than Si in H₂O₂.", {"for": ["no further water molecules", "1 further water molecule"], "about": "The continuum alone hydrates a small ion too weakly, so with few waters the separate reactants lie too high, by tens of kJ/mol where there are none, and the levels above them are too low. The barrier can still be much higher, with so little water to carry a proton or hydrate the group that leaves."}], "members": [{"member": "no further water molecules", "ωB97M-V": 80.0, "PBE0-D3(BJ)": 79.0, "r²SCAN-D4": 65.8, "LC-ωPBE-D3(BJ)": 97.9, "CCSD(T)": 75.0, "ωB97M-V in C-PCM": 80.8}, {"member": "1 further water molecule", "ωB97M-V": 124.6, "PBE0-D3(BJ)": 125.5, "r²SCAN-D4": 111.6, "LC-ωPBE-D3(BJ)": 143.2, "CCSD(T)": 122.8, "ωB97M-V in C-PCM": 121.7}, {"member": "2 further water molecules", "ωB97M-V": 144.7, "PBE0-D3(BJ)": 143.2, "r²SCAN-D4": 131.3, "LC-ωPBE-D3(BJ)": 159.2, "CCSD(T)": 144.0, "ωB97M-V in C-PCM": 139.9}, {"member": "3 further water molecules", "ωB97M-V": 158.2, "PBE0-D3(BJ)": 156.2, "r²SCAN-D4": 144.9, "LC-ωPBE-D3(BJ)": 173.5, "CCSD(T)": 160.3, "ωB97M-V in C-PCM": 150.0}, {"member": "4 further water molecules", "ωB97M-V": 176.7, "PBE0-D3(BJ)": 172.1, "r²SCAN-D4": 159.5, "LC-ωPBE-D3(BJ)": 192.4, "CCSD(T)": 180.6, "ωB97M-V in C-PCM": 167.1}, {"member": "6 further water molecules", "ωB97M-V": 172.4, "PBE0-D3(BJ)": 163.2, "r²SCAN-D4": 153.8, "LC-ωPBE-D3(BJ)": 184.9, "ωB97M-V in C-PCM": 157.7}], "agreement": {"margin": 4.0, "all methods": {"on_each_member's_sign": {"agree": 6, "disagree": 0}, "on_each_pair's_order": {"agree": 15, "disagree": 0}}, "PBE0-D3(BJ) against ωB97M-V": {"on_each_member's_sign": {"agree": 6, "disagree": 0}, "on_each_pair's_order": {"agree": 15, "disagree": 0}, "mean_difference": -2.9, "mean_absolute_difference_as_percent_of_the_mean_size": 2.2, "mean_absolute_difference_in_changes_between_members_as_percent_of_their_mean_size": 9.7}, "r²SCAN-D4 against ωB97M-V": {"on_each_member's_sign": {"agree": 6, "disagree": 0}, "on_each_pair's_order": {"agree": 15, "disagree": 0}, "mean_difference": -14.9, "mean_absolute_difference_as_percent_of_the_mean_size": 10.5, "mean_absolute_difference_in_changes_between_members_as_percent_of_their_mean_size": 6.3}, "LC-ωPBE-D3(BJ) against ωB97M-V": {"on_each_member's_sign": {"agree": 6, "disagree": 0}, "on_each_pair's_order": {"agree": 15, "disagree": 0}, "mean_difference": 15.8, "mean_absolute_difference_as_percent_of_the_mean_size": 11.0, "mean_absolute_difference_in_changes_between_members_as_percent_of_their_mean_size": 6.4}, "ωB97M-V in C-PCM against ωB97M-V": {"on_each_member's_sign": {"agree": 6, "disagree": 0}, "on_each_pair's_order": {"agree": 15, "disagree": 0}, "mean_difference": -6.57, "mean_absolute_difference_as_percent_of_the_mean_size": 4.8, "mean_absolute_difference_in_changes_between_members_as_percent_of_their_mean_size": 15.8}, "CCSD(T) against ωB97M-V": {"on_each_member's_sign": {"agree": 5, "disagree": 0}, "on_each_pair's_order": {"agree": 10, "disagree": 0}, "mean_difference": -0.3, "mean_absolute_difference_as_percent_of_the_mean_size": 2.0, "mean_absolute_difference_in_changes_between_members_as_percent_of_their_mean_size": 9.6}}}]}